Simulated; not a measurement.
{"property": "nucleation of a metal on a surface: a small cluster, flat against heaped", "metal": "Sn", "atoms": 3, "substrate": "θ-TaN(0001), with a full layer of NH in the places of the next N", "series": ["Sn clusters on θ-TaN(0001), with a full layer of NH in the places of the next N, by the number of atoms", "Clusters of 3 atoms on θ-TaN(0001), with a full layer of NH in the places of the next N, by the metal", "Clusters of 3 Sn atoms, by the substrate"], "slab": "The slab was cut from the bulk crystal, with 7 atomic layers, and Ta outermost on both sides before its top was covered. The lowest 3 are held at the bulk's places. Its cell has 108 atoms. θ-TaN has the structure of WC, and isn't the usual hexagonal phase, ε. Barrier films are mostly cubic or amorphous. The full, ordered layer is an idealised ending.", "method": "Plane-wave PAW DFT, with a dipole correction, a 3×3 k-mesh and 0.15 eV of Gaussian smearing, from which the energies are extrapolated to none. PBEsol (cutoff 510 eV) chose the structures. r²SCAN+rVV10 (510 eV) and RPBE (510 eV) relaxed those again wherever they give a value, with no wider search. All are on r²SCAN+rVV10's lattice. In the DFT code each final energy had a search for lower electronic states with collinear spins, which doesn't try every magnetic order. There is no spin–orbit, zero-point or thermal term, and no vibrations were calculated. The free atom is in each method's lowest state, which needn't be the real atom's.", "search": "The learned potentials PET-MAD-S v1.6.0 and PET-OMat-S v1.0.0 (with D3) and a third one relaxed 434 random, grown and altered starts, some of them as deep as the lone adatom, and any that split or came within 4.3 Å of its periodic image was dropped. PBEsol at 450 eV on a 2×2 k-mesh shifted off Γ began to relax 21 of their low structures, and went on with 6, of which 3 had the full settings. A potential also chose some of the relaxations' steps, but every structure here ends on DFT's own forces (at most 0.06 eV/Å, or 0.08 in the other relaxed methods).", "definitions": "A cluster is heaped if an atom sits on top of others, or stands over 1.2 Å above one and clearly further from the slab, so an upright one counts. Any other is called flat, and can be tilted, puckered or even three-dimensional. Either may be a saddle. One under which a bond of the slab has parted counts apart, as reacted. Reactions, alloying and defects weren't searched for. But for their difference, the energies are of the lower of flat and heaped, and a positive binding is a gain.", "known_errors": "This method missed our own marks against measurements. In r²SCAN+rVV10, dimers' binding on metals had a median error of 47% (0.09 eV; always guessing the measured median gives 34%), too strong in 6 of 14, with the right sign in 10 of 11 changes over 0.1 eV. Lone atoms' binding, nearly all on metals, had a median error of 26% (0.53 eV; always guessing the measured median gives 15%), too strong in 21 of 26, with the right sign in 48 of 62 changes over 0.1 eV. Whether the flat cluster of six is the lower gave the observed wetting in 50 of 59 pairs, and wrongly said 'wets' in 9 and 'does not wet' in 0, while guessing that metals alone are wetted gets 50. No nitride, silica or passivated face was among these. A search of twice the effort from another seed, on 25 random pairs of this sort, ended over 0.1 eV lower for 8 of 129 structures and as much higher for 1 (by at most 1.2 eV, or 11% of that one's binding against free atoms). It found 6 forms that the first hadn't, and missed 3. With a denser mesh (and a metal one layer thicker) or a wider sheet, the binding per atom of 12 clusters of four against free atoms moved by at most 0.09 eV (2%). Heaped less flat moved by at most 0.11 eV (10% of its mean size), but for one case whose new search missed the lowest heap, by 2.0 eV.", "doubts": ["Some of these results are doubtful; see the notes after them."], "energies_eV": {"heaped less flat, for the whole cluster (positive if flat is lower)": {"PBEsol": 0.21, "r²SCAN+rVV10": 0.24, "RPBE": -0.17}, "binding per atom, against lone adatoms": {"PBEsol": -0.42, "r²SCAN+rVV10": -0.55, "RPBE": -0.31}, "binding of the last atom, against a lone adatom": {"PBEsol": -0.39, "r²SCAN+rVV10": -0.62, "RPBE": -0.08}, "binding per atom, against free atoms": {"PBEsol": 2.4, "r²SCAN+rVV10": 2.29, "RPBE": 1.51}}, "agreement_on_the_sign": {"heaped less flat, for the whole cluster (positive if flat is lower)": "the methods disagree", "binding per atom, against lone adatoms": "all 3 methods agree"}, "structures_in_PBEsol": {"surface_cell_ang": [[10.15, 0.0], [-5.07, 8.79]], "flat": {"shape": "planar", "raised_atoms": 0, "distances_between_neighbours_ang": [2.98, 2.98], "each_atom's_nearest_in_the_slab_ang": ["N 2.29, N 2.32, H 2.48, H 2.51, H 2.62", "H 2.18, N 2.31", "N 2.29, N 2.32, H 2.48, H 2.51, H 2.62"], "heights_over_the_clean_slab's_highest_atom_but_H_ang": [1.93, 2.31, 1.93], "largest_move_of_a_slab_atom_but_H_ang": 0.15, "bader_charge_e": 1.31, "atoms'_Hirshfeld_moments_muB": [0.0, 0.0, 0.0], "moment_of_the_cell_muB": 0.0, "work_function_eV": 3.72, "binding_within_the_cluster_lifted_off_and_frozen_eV": 5.19, "binding_of_that_frozen_cluster_to_the_slab_eV": 2.02, "distance_to_its_periodic_image_ang": 6.6, "atoms_from_its_middle_ang": ["Sn 1.67 1.68 -0.13", "Sn 0.62 -1.08 0.25", "Sn -2.29 -0.60 -0.13"], "nearest_slab_atoms_ang": ["H -0.08 0.15 -1.41", "N -2.16 -2.01 -1.93", "N 2.83 0.87 -1.93", "N 0.36 -0.62 -1.99", "N 0.34 2.29 -1.93", "N -2.15 0.86 -1.93", "H -2.32 -2.81 -1.27", "H 3.59 0.61 -1.27", "H -2.35 1.63 -1.26", "H -0.23 2.86 -1.27", "H -4.75 -0.60 -1.01", "H 2.90 3.82 -1.01", "H 0.34 -3.49 -1.03", "H 2.86 -2.04 -1.03", "N -4.79 -0.56 -2.04", "N 2.88 3.87 -2.04", "Ta -3.07 -0.57 -3.26", "Ta 2.03 2.38 -3.26", "N 0.34 -3.51 -2.06", "N 2.87 -2.05 -2.06"]}, "heaped": {"shape": "planar", "raised_atoms": 1, "distances_between_neighbours_ang": [2.72, 2.82, 3.29], "each_atom's_nearest_in_the_slab_ang": ["N 2.25, H 2.38", "N 2.20, N 2.21, H 2.45, H 2.50", "H 3.96"], "heights_over_the_clean_slab's_highest_atom_but_H_ang": [2.24, 1.76, 4.18], "largest_move_of_a_slab_atom_but_H_ang": 0.18, "bader_charge_e": 0.95, "atoms'_Hirshfeld_moments_muB": [0.0, 0.0, 0.0], "moment_of_the_cell_muB": 0.0, "work_function_eV": 3.91, "binding_within_the_cluster_lifted_off_and_frozen_eV": 6.01, "binding_of_that_frozen_cluster_to_the_slab_eV": 0.98, "distance_to_its_periodic_image_ang": 7.1, "atoms_from_its_middle_ang": ["Sn 1.72 -0.39 -0.49", "Sn -1.44 0.41 -0.97", "Sn -0.28 -0.02 1.46"], "nearest_slab_atoms_ang": ["N -1.14 1.87 -2.58", "N -1.17 -1.05 -2.60", "N 1.40 0.40 -2.57", "H 1.21 1.32 -2.07", "H -1.28 -1.83 -1.92", "H -1.30 2.70 -1.97", "H 3.91 -1.06 -1.70", "H 1.30 -2.68 -1.69", "H -4.00 0.42 -1.69", "N -3.80 0.42 -2.70", "Ta -2.09 0.42 -3.93", "N 1.34 -2.52 -2.71", "N 3.88 -1.06 -2.73", "H 3.85 1.88 -1.69"]}}, "lone_adatom": {"binding_against_the_free_atom_eV": {"PBEsol": 2.82, "r²SCAN+rVV10": 2.84, "RPBE": 1.82}, "in_PBEsol": {"each_atom's_nearest_in_the_slab_ang": ["N 2.17, N 2.17, N 2.17"], "heights_over_the_clean_slab's_highest_atom_but_H_ang": [1.54], "largest_move_of_a_slab_atom_but_H_ang": 0.15, "bader_charge_e": 1.1, "atoms'_Hirshfeld_moments_muB": [0.0], "moment_of_the_cell_muB": 0.0, "work_function_eV": 2.73}}, "free_atom's_unpaired_electrons": {"PBEsol": 2.0, "r²SCAN+rVV10": 2.0, "RPBE": 2.0}, "clean_slab_in_PBEsol": {"work_function_eV": 2.85}, "other_runs": "Those of the lone adatom, the clean slab and the other references are in this pair's record of two atoms, and each smaller cluster's in its own.", "notes_on_the_results": {"doubts": ["The program questioned the state or energy of the flat cluster of 2 in r²SCAN+rVV10 (unconfirmed_state), the heaped cluster in r²SCAN+rVV10 (lower_energy_magnetic_state), the free atom in PBEsol (fractionally_occupied_shell) and the clean slab in r²SCAN+rVV10 (lower_energy_magnetic_state).", "The clean slab is magnetic in r²SCAN+rVV10, which may be an artefact, and the energies there include whatever of that magnetism the metal quenches."]}, "run_times": ["relaxations with a learned potential, and not DFT, 4 runs (111 atoms): 1 to 13 s each on one shared H100.", "search for a cluster's structures on the learned potential PET-MAD-S v1.6.0 (111 atoms): 311 s on 8 vCPUs (Intel Xeon).", "search for a cluster's structures on the learned potential PET-OMat-S v1.0.0 (111 atoms): 524 s on 8 vCPUs (AMD EPYC).", "PBEsol points of a first look at a cluster, in the DFT code, 4 runs (111 atoms): 109 to 201 s each on 8 vCPUs (AMD EPYC 9755, Intel Xeon).", "PBEsol points of a first look at a cluster (first steps chosen on PET-MAD-S v1.6.0, corrected to them), in the DFT code, 11 runs (111 atoms): 97 to 621 s each on 8 vCPUs (AMD EPYC, AMD EPYC 9755, Intel Xeon).", "PBEsol points of a first look at a cluster (first steps chosen on PET-OMat-S v1.0.0, corrected to them), in the DFT code, 6 runs (111 atoms): 109 to 289 s each on 8 vCPUs (AMD EPYC, AMD EPYC 9755, Intel Xeon).", "PBEsol points that relax a cluster, with the search for lower states, in the DFT code, 2 runs (111 atoms): 337 to 362 s each on 32 vCPUs (AMD EPYC, Intel Xeon).", "PBEsol points that relax a cluster, with the search for lower states (first steps chosen on PET-OMat-S v1.0.0, corrected to them), in the DFT code (111 atoms): 402 s on 32 vCPUs (Intel Xeon).", "search for a cluster's structures at the lone adatom's depth, on the learned potential PET-MAD-S v1.6.0 (111 atoms): 190 s on 16 vCPUs (Intel Xeon).", "search for a cluster's structures at the lone adatom's depth, on the learned potential PET-OMat-S v1.0.0 (111 atoms): 92 s on 16 vCPUs (AMD EPYC).", "r²SCAN+rVV10 points that relax a cluster, with the search for lower states, in the DFT code, 2 runs (111 atoms): 2,426 to 4,220 s each on 32 vCPUs (AMD EPYC).", "RPBE points that relax a cluster, with the search for lower states, in the DFT code, 2 runs (111 atoms): 676 to 1,314 s each on 32 vCPUs (Intel Xeon).", "PBEsol single points of a cluster lifted off its slab, with the search for lower states, in the DFT code, 2 runs (3 atoms): 29 to 41 s each on 8 vCPUs (AMD EPYC)."]}